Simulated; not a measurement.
{"formula": "La3RhAg", "space_group": "Pnma", "property": "orbital make-up of the electronic states", "method": {"name": "r²SCAN, with Löwdin's projections of the states", "program": "our DFT code", "known_error": "In our tests on 61 crystals, our DFT code and VASP agreed within 0.05 eV on a centre and 1 point on a share nine times in ten, but another choice of orbitals often changes a share by 10 to 60% of itself, and typically moves a centre by 0.1 eV, or by 0.3 for an early metal's d and 0.7 for a metal's p."}, "notes": ["Our DFT code projects the states on free atoms' orbitals, made orthogonal by Löwdin's method, and our own script averages over energy, so counts and shares are approximate.", "A shell's centre is the mean energy of the middle 80% of its filled states, over all its element's atoms, and its marks are the means around their 10% and 90% points. Its count includes its share of the bonds, so a formally empty shell has one too.", "Energies are from the Fermi level, and states are counted down to −12 eV, or −17 for La 5d. A shell may have gaps between its marks, so its centre is a mean and needn't be a level. Weight in a distant band can pull a mark far out, and the centre too.", "Densities of states are of both spins, and are converged to about 5%, except beside narrow peaks and in dips. Those at the Fermi level are averaged over about 0.1 eV, so beside a steep edge they take in its tail.", "The rest of the states lies in shells that aren't named, such as most elements' outer s, or in no orbital, as between the atoms. Most metals' empty p shells aren't projected on, so their neighbours' counts and shares take in part of that weight.", "The d shell of La is wide enough to take in part of the neighbours' states, so its weight in the filled states and at the Fermi level can be too high.", "The f shell of La is empty in the free atom, so its count is mixed in from other states, and its weight in the filled states and at the Fermi level depends much on the projection."], "structure": {"cell": {"a": 8.254, "b": 4.926, "c": 14.358}, "sites": [["La", "4c", 0.0092, 0.25, 0.1117], ["La", "4c", 0.1449, 0.25, 0.518], ["La", "4c", 0.3302, 0.25, 0.7882], ["Rh", "4c", 0.189, 0.25, 0.9471], ["Ag", "4c", 0.3922, 0.25, 0.1695]], "relaxed_in": "r²SCAN", "starting_structure": "a guess, made by putting other elements into another crystal's structure, and relaxing or resizing it with learned potentials"}, "values": {"filled_shells": {"La 5d": {"electrons_per_atom": 2.2, "centre_eV": -1.67, "lower_mark_eV": -3.7, "upper_mark_eV": -0.2}, "La 4f": {"electrons_per_atom": 0.2, "centre_eV": -1.93, "lower_mark_eV": -3.7, "upper_mark_eV": -0.2}, "Rh 4d": {"electrons_per_atom": 8.2, "centre_eV": -2.86, "lower_mark_eV": -3.4, "upper_mark_eV": -2.3}, "Ag 4d": {"electrons_per_atom": 9.7, "centre_eV": -5.08, "lower_mark_eV": -5.2, "upper_mark_eV": -5.0}}, "states_at_the_fermi_level_per_eV_per_atom": 0.9, "mean_states_per_eV_per_atom_in_ranges_from_the_fermi_level": {"−1.5 to 0 eV": 0.66, "−0.3 to 0 eV": 0.83, "0 to 0.3 eV": 0.97, "0 to 1.5 eV": 1.25}, "shares_at_the_fermi_level_percent": {"La 5d": 70, "La 4f": 7, "Rh 4d": 4, "Ag 4d": 1, "the rest": 18}, "states_at_the_fermi_level_per_eV_per_atom_of_its_element": {"La 5d": 1.05, "La 4f": 0.11, "Rh 4d": 0.18, "Ag 4d": 0.047}}, "ground_state": {"method": "r²SCAN", "program": "our DFT code", "energy_above_hull_meV_per_atom": 7, "magnetic_order": "none"}, "notes_on_the_results": {"notes": ["Within 1.5 eV of the Fermi level the density of states, per eV and atom and averaged over about 0.1 eV, is highest (1.66) at +1.20 eV. Within 1.5 eV of the Fermi level it is lowest (0.19) at the lower end of that range."]}, "run_times": {"this_property": ["Our DFT code, r²SCAN single point with density of states (20 atoms, 105 k-points, 520-point k-mesh for the density of states): 2.9 min on 16 vCPUs (Intel Xeon)."]}}